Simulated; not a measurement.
{"formula": "Pt4GaGe", "space_group": "P4/mmm", "property": "Bader charges", "method": {"name": "r²SCAN, with Bader's analysis of the density", "program": "our DFT code", "known_error": "In our tests on over 100 crystals, our DFT code's and VASP's mean charges of an element differed by 0.01 e in the median, and by about 0.3 e at most, in perchlorates, where our DFT code's match a calculation with all the electrons."}, "notes": ["A Bader charge is not an oxidation state: in a salt it's usually smaller, and in an alloy it also counts how the atoms share the space.", "Our own script averages the atoms' charges, and gives any maximum of the density on a bond between two like atoms of a non-metal or metalloid to those atoms.", "Electrons between the atoms, as in an electride, count as an atom's unless the density has a maximum there.", "The values leave out spin–orbit coupling."], "structure": {"cell": {"a": 4.112, "c": 5.812}, "sites": [["Pt", "4i", 0, 0.5, 0.2512], ["Ga", "1a", 0, 0, 0], ["Ge", "1d", 0.5, 0.5, 0.5]], "relaxed_in": "r²SCAN", "starting_structure": "a guess, made by putting other elements into another crystal's structure, and relaxing or resizing it with learned potentials"}, "values": {"mean_charges_e": {"Pt": -0.45, "Ga": 0.94, "Ge": 0.88}, "mean_basin_volumes_Å3": {"Pt": 19.5, "Ga": 9.7, "Ge": 10.7}}, "ground_state": {"method": "r²SCAN", "program": "our DFT code", "energy_above_hull_meV_per_atom": 0, "magnetic_order": "none"}, "run_times": {"this_property": ["Our DFT code, r²SCAN single point with Bader charges (6 atoms, 864 k-points): 21 s on 4 vCPUs (AMD EPYC)."]}}